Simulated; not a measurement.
{"title": "Ordered monolayers of R–PO(OH)₂ (R = octadecyl) on bare TiN(100)", "method": "Plane-wave PAW DFT in VASP 6.6.1, at 0 K with no vibrations. rev-vdW-DF2 relaxed the structures, and r²SCAN+rVV10, optB88-vdW and BEEF-vdW are single points on those. The three vdW-DFs use VASP's recommended PAW datasets at 500 eV, and r²SCAN+rVV10 harder ones at 600 eV. The single points have real-space projectors, a dipole correction and on a metal a finer mesh of k-points than the relaxations. Smearing is Gaussian, of 0.15 eV on a metal and otherwise 0.03, and energies are extrapolated to none. At each density, rigid molecules with extended chains were packed from random starts, the learned potential PET-MAD-S with D3 relaxed and varied the best of those, and DFT relaxed the lowest few. The free molecule is the lowest of up to four conformers, with its chain extended. A second search on the potential began from the lowest arrangements of the heads and their protons that it had found with ethyl tails.", "known_errors": "This kind of calculation missed our marks against measured monolayers, each of which was compared at its measured density, or else at the one with the lowest energy per molecule. For 33 layers the change of work function was off by 0.5 to 0.6 eV (69 to 87%, by the functional), mostly too negative, which is about as poor as guessing one value. Only 8 of those were measured from a clean face, and there rev-vdW-DF2 was off by 0.4 eV (56%). The tilts of 22 were off by 23° (109%), mostly too large. The thicknesses of 13 were off by 18%, and the densities of 18 by 19%, both mostly too small. The energies are unchecked. A second, harder search of 55 random layers found a packing over 0.1 eV lower for 3 of them, by up to 0.3 eV (16%). It moved their changes of work function, which depend strongly on the packing, by about 0.14 eV (12%) on average, and by up to 1.6 eV. Finer k-points moved 16 layers' energies by at most 0.02 eV (0.3% on average). The layer is a perfect crystal with at most three molecules in its cell, on a flat face. So small a cell can space the heads unevenly, which overstates a layer's crowding. A real layer has disordered chains, domains and pinholes, and may rebuild the face, as thiolates do on Cu, Ag and Au by binding adatoms. The search started from the stated form of the head, with acidic protons free to move, so another form may be lower. No barrier to forming the layer, or to its falling apart, was calculated. The energies leave out the entropy that a gas loses on binding, and any solvent, so they don't by themselves say which density forms. ", "face": {"name": "bare TiN(100)", "made": "The slab was cut from the bulk crystal, with 4 atomic layers. The lowest 2 are held at the bulk's places. It keeps the lattice constants of r²SCAN+rVV10, and was relaxed again in each layer's own cell."}, "molecule": {"formula": "C₁₈H₃₉O₃P", "smiles": "OP(=O)(O)CCCCCCCCCCCCCCCCCC", "R": "octadecyl"}, "equation": "R–PO(OH)₂ → RPO₃H* + ½ H₂", "notation": "* marks what is on the face, and a negative energy is downhill from the clean face and the gas. A tilt is from the face's normal, and the thickness runs from the clean face's highest atom to each molecule's highest, both other than H, and is averaged over the cell's molecules. The change of work function is that of the vacuum level over the face, against that under the slab.", "layers": [{"molecules_per_nm²": 4.48, "area_per_molecule_Å²": 22.3, "molecules_in_the_cell": 2, "k_points": "6×6", "energy_of_the_equation_per_molecule_eV": {"rev-vdW-DF2": -4.55, "r²SCAN+rVV10": -4.93, "optB88-vdW": -5.39, "BEEF-vdW": -3.76}, "energy_per_area_in_rev-vdW-DF2_eV_per_nm²": -20.4, "change_of_work_function_eV": {"rev-vdW-DF2": 0.37, "r²SCAN+rVV10": 0.53, "optB88-vdW": 0.42, "BEEF-vdW": 0.51}, "work_function_of_the_clean_slab_eV": {"rev-vdW-DF2": 3.2, "r²SCAN+rVV10": 2.78, "optB88-vdW": 3.18, "BEEF-vdW": 3.14}, "tilt_of_each_tail_degrees": [40, 40], "thickness_Å": 21.0, "gauche_bonds_within_the_cell's_tails": 0, "each_molecule's_bonds_to_the_face_Å": ["O–Ti 2.02, O–Ti 2.11", "O–Ti 2.04, O–Ti 2.09"], "packings_relaxed_with_the_potential": 236, "DFT's_other_packings_above_it_eV_per_molecule": [0.14, 0.19]}, {"molecules_per_nm²": 3.74, "area_per_molecule_Å²": 26.8, "molecules_in_the_cell": 1, "k_points": "7×10", "energy_of_the_equation_per_molecule_eV": {"rev-vdW-DF2": -4.46, "r²SCAN+rVV10": -4.81, "optB88-vdW": -5.27, "BEEF-vdW": -3.83}, "energy_per_area_in_rev-vdW-DF2_eV_per_nm²": -16.7, "change_of_work_function_eV": {"rev-vdW-DF2": 0.38, "r²SCAN+rVV10": 0.51, "optB88-vdW": 0.41, "BEEF-vdW": 0.5}, "work_function_of_the_clean_slab_eV": {"rev-vdW-DF2": 3.2, "r²SCAN+rVV10": 2.8, "optB88-vdW": 3.2, "BEEF-vdW": 3.15}, "tilt_of_each_tail_degrees": [47], "thickness_Å": 18.4, "gauche_bonds_within_the_cell's_tails": 0, "each_molecule's_bonds_to_the_face_Å": ["O–Ti 2.06, O–Ti 2.08"], "packings_relaxed_with_the_potential": 240, "DFT's_other_packings_above_it_eV_per_molecule": [0.08, 0.09]}, {"molecules_per_nm²": 3.2, "area_per_molecule_Å²": 31.2, "molecules_in_the_cell": 2, "k_points": "5×6", "energy_of_the_equation_per_molecule_eV": {"rev-vdW-DF2": -4.44, "r²SCAN+rVV10": -4.79, "optB88-vdW": -5.24, "BEEF-vdW": -3.79}, "energy_per_area_in_rev-vdW-DF2_eV_per_nm²": -14.2, "change_of_work_function_eV": {"rev-vdW-DF2": 0.32, "r²SCAN+rVV10": 0.45, "optB88-vdW": 0.36, "BEEF-vdW": 0.44}, "work_function_of_the_clean_slab_eV": {"rev-vdW-DF2": 3.19, "r²SCAN+rVV10": 2.79, "optB88-vdW": 3.19, "BEEF-vdW": 3.15}, "tilt_of_each_tail_degrees": [56, 56], "thickness_Å": 16.3, "gauche_bonds_within_the_cell's_tails": 0, "each_molecule's_bonds_to_the_face_Å": ["O–Ti 2.03, O–Ti 2.14", "O–Ti 2.04, O–Ti 2.14"], "packings_relaxed_with_the_potential": 240, "DFT's_other_packings_above_it_eV_per_molecule": [0.09, 0.13, 0.18]}], "between_the_densities": {"molecules_per_nm²_with_the_lowest_energy_per_molecule": {"rev-vdW-DF2": 4.48, "r²SCAN+rVV10": 4.48, "optB88-vdW": 4.48, "BEEF-vdW": 3.74}, "one_density_is_within_0.05_eV_of_the_lowest_in_every_method": false, "energy_of_each_added_molecule_eV": {"from 3.20 to 3.74 per nm²": {"rev-vdW-DF2": -4.6, "r²SCAN+rVV10": -4.9, "optB88-vdW": -5.5, "BEEF-vdW": -4.1}, "from 3.74 to 4.48 per nm²": {"rev-vdW-DF2": -5.0, "r²SCAN+rVV10": -5.5, "optB88-vdW": -6.0, "BEEF-vdW": -3.4}}, "note": "An added molecule's energy is a small difference between two layers, which magnifies their errors several times."}, "structure_of_one_layer": {"molecules_per_nm²": 4.48, "cell_Å": [[5.799, 3.314, 0.0], [-3.314, 5.799, 0.0], [0.0, 0.0, 54.0]], "atoms_Å": ["Ti -0.41 2.07 1.00 held", "N 1.66 2.49 1.00 held", "Ti 1.66 2.49 3.11 held", "N 3.73 2.90 3.11 held", "Ti 3.72 2.88 5.23", "N -0.00 0.00 5.26", "Ti 0.01 0.00 7.40", "N 2.91 7.03 7.30", "Ti 1.24 4.56 1.00 held", "N 3.31 4.97 1.00 held", "Ti 3.31 4.97 3.11 held", "N -0.41 2.07 3.11 held", "Ti -0.39 2.06 5.22", "N 1.66 2.49 5.26", "Ti 1.64 2.49 7.38", "N -1.24 6.21 7.35", "Ti 2.90 7.04 1.00 held", "N -0.83 4.14 1.00 held", "Ti -0.83 4.14 3.11 held", "N 1.24 4.56 3.11 held", "Ti 1.21 4.56 5.24", "N 3.31 4.97 5.24", "Ti 3.32 4.97 7.22", "N 3.71 2.92 7.33", "Ti -1.24 6.21 1.00 held", "N 0.83 6.63 1.00 held", "Ti 0.83 6.63 3.11 held", "N 2.90 7.04 3.11 held", "Ti 2.91 7.07 5.22", "N -0.83 4.14 5.26", "Ti -0.84 4.14 7.39", "N -0.43 2.05 7.30", "Ti 3.73 2.90 1.00 held", "N 0.00 0.00 1.00 held", "Ti 0.00 0.00 3.11 held", "N -1.24 6.21 3.11 held", "Ti -1.24 6.21 5.24", "N 0.83 6.62 5.26", "Ti 0.83 6.64 7.37", "N 1.25 4.57 7.34", "O 2.42 8.98 9.41", "P 1.56 8.04 10.25", "O 1.03 6.81 9.46", "O 0.33 8.82 10.86", "C 2.51 7.43 11.65", "C 1.71 6.87 12.84", "C 2.56 5.88 13.65", "C 1.85 5.20 14.81", "C 2.78 4.24 15.57", "C 2.13 3.55 16.76", "C 3.09 2.63 17.52", "C 2.45 1.94 18.73", "C 3.42 1.02 19.49", "C 2.78 0.33 20.69", "C 3.73 -0.60 21.45", "C 3.09 -1.29 22.65", "C 4.04 -2.22 23.40", "C 3.40 -2.91 24.61", "C 4.36 -3.84 25.35", "C 3.74 -4.51 26.58", "C 4.70 -5.47 27.28", "C 4.10 -6.13 28.52", "H -0.51 8.67 10.30", "H 3.14 6.64 11.21", "H 3.20 8.23 11.96", "H 1.36 7.70 13.48", "H 0.80 6.35 12.50", "H 2.93 5.10 12.95", "H 3.46 6.41 14.03", "H 1.45 5.96 15.51", "H 0.97 4.65 14.43", "H 3.16 3.48 14.86", "H 3.67 4.80 15.91", "H 1.73 4.31 17.46", "H 1.25 2.96 16.42", "H 3.97 3.22 17.86", "H 3.49 1.86 16.83", "H 1.58 1.35 18.40", "H 2.06 2.71 19.42", "H 4.29 1.61 19.82", "H 3.81 0.26 18.80", "H 2.38 1.10 21.39", "H 1.89 -0.25 20.36", "H 4.12 -1.37 20.75", "H 4.61 -0.02 21.78", "H 2.20 -1.86 22.31", "H 2.70 -0.52 23.35", "H 4.93 -1.65 23.73", "H 4.42 -2.99 22.70", "H 3.02 -2.14 25.31", "H 2.51 -3.48 24.28", "H 4.71 -4.63 24.65", "H 5.26 -3.28 25.65", "H 2.83 -5.06 26.28", "H 3.41 -3.73 27.29", "H 5.02 -6.25 26.57", "H 5.62 -4.92 27.57", "H 3.82 -5.38 29.28", "H 3.18 -6.69 28.27", "H 4.80 -6.83 28.99", "O 1.48 2.62 9.46", "P 0.41 3.43 10.25", "O -0.80 3.85 9.41", "O 1.11 4.70 10.87", "C -0.11 2.50 11.69", "C 1.03 1.90 12.53", "C 0.46 1.28 13.80", "C 1.46 0.44 14.60", "C 0.82 -0.22 15.82", "C 1.77 -1.14 16.59", "C 1.10 -1.83 17.78", "C 2.04 -2.76 18.54", "C 1.39 -3.45 19.74", "C 2.34 -4.38 20.49", "C 1.70 -5.07 21.69", "C 2.65 -6.00 22.44", "C 2.01 -6.68 23.65", "C 2.96 -7.62 24.40", "C 2.31 -8.29 25.61", "C 3.25 -9.23 26.37", "C 2.59 -9.89 27.58", "C 3.53 -10.84 28.33", "H 1.06 5.53 10.27", "H -0.69 3.21 12.30", "H -0.80 1.71 11.35", "H 1.56 1.14 11.92", "H 1.77 2.67 12.78", "H 0.05 2.08 14.45", "H -0.41 0.65 13.54", "H 1.89 -0.34 13.94", "H 2.32 1.07 14.91", "H 0.43 0.57 16.50", "H -0.06 -0.80 15.50", "H 2.18 -1.90 15.90", "H 2.64 -0.56 16.94", "H 0.22 -2.40 17.43", "H 0.70 -1.06 18.47", "H 2.93 -2.19 18.89", "H 2.44 -3.53 17.85", "H 0.51 -4.03 19.39", "H 0.99 -2.69 20.43", "H 2.73 -5.15 19.79", "H 3.22 -3.80 20.83", "H 1.31 -4.30 22.39", "H 0.81 -5.65 21.36", "H 3.54 -5.43 22.77", "H 3.04 -6.77 21.74", "H 1.12 -7.25 23.32", "H 1.64 -5.91 24.35", "H 3.33 -8.40 23.70", "H 3.86 -7.05 24.72", "H 1.94 -7.50 26.30", "H 1.42 -8.85 25.28", "H 4.14 -8.67 26.71", "H 3.63 -10.01 25.68", "H 2.21 -9.11 28.27", "H 1.69 -10.45 27.24", "H 3.90 -11.63 27.67", "H 4.40 -10.29 28.72", "H 3.03 -11.32 29.18"]}, "run_times": ["rev-vdW-DF2 relaxation of a molecule in VASP, with the learned potential PET-MAD-S choosing the steps, 3 runs (61 atoms): 573 to 789 s each on 32 vCPUs (AMD EPYC).", "single points of a molecule in VASP, in rev-vdW-DF2, optB88-vdW, BEEF-vdW (61 atoms): 480 s on 32 vCPUs (AMD EPYC).", "single points of a molecule in VASP, in r²SCAN+rVV10 (61 atoms): 666 s on 32 vCPUs (Intel Xeon).", "rev-vdW-DF2 relaxation of a molecule in VASP, with the learned potential PET-MAD-S choosing the steps (2 atoms): 160 s on 8 vCPUs (AMD EPYC).", "single points of a molecule in VASP, in rev-vdW-DF2, optB88-vdW, BEEF-vdW (2 atoms): 206 s on 8 vCPUs (AMD EPYC).", "single points of a molecule in VASP, in r²SCAN+rVV10 (2 atoms): 183 s on 8 vCPUs (AMD EPYC).", "search over packings with the learned potential PET-MAD-S and D3, 12 runs (64 to 176 atoms): 311 to 1,891 s each on 32 vCPUs (AMD EPYC, Intel Xeon).", "rev-vdW-DF2 relaxation in VASP, with the learned potential PET-MAD-S choosing the steps, 17 runs (56 to 176 atoms): 3,562 to 38,508 s each on 32 vCPUs (AMD EPYC, Intel Xeon).", "rev-vdW-DF2 relaxation in VASP, with the learned potential PET-MAD-S choosing the steps, 5 runs (24 to 40 atoms): 1,569 to 3,458 s each on 16 vCPUs (AMD EPYC, Intel Xeon).", "single points in VASP, in rev-vdW-DF2, optB88-vdW, BEEF-vdW, 5 runs (56 to 176 atoms): 2,195 to 13,817 s each on 32 vCPUs (AMD EPYC).", "single points in VASP, in rev-vdW-DF2, optB88-vdW, BEEF-vdW, 3 runs (24 to 40 atoms): 2,471 to 5,021 s each on 16 vCPUs (AMD EPYC, Intel Xeon).", "single points in VASP, in r²SCAN+rVV10, 6 runs (24 to 176 atoms): 4,100 to 19,665 s each on 32 vCPUs (AMD EPYC).", "single points in VASP, in rev-vdW-DF2, with spin, 3 runs (84 to 176 atoms): 1,313 to 4,523 s each on 32 vCPUs (AMD EPYC, Intel Xeon).", "search over packings with the learned potential PET-MAD-S and D3, 6 runs (36 to 84 atoms): 160 to 722 s each on 16 vCPUs (AMD EPYC, Intel Xeon)."]}